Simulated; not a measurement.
{"material": "F-43m LiAlGe(110) on Pn-3m Cu₂O(110)", "family": "junctions of semiconductors and insulators", "design": {"substrate": "Cu2O", "film": "LiAlGe", "fit": 1}, "method": "One abrupt interface between two stoichiometric slabs in vacuum, at 0 K, with the film strained to the substrate. Indices are on the axes of each space group's standard setting. Each crystal was relaxed beforehand in r²SCAN+rVV10 in VASP. The learned potential PET-MAD ranked its faces and endings, and with D3 chose the arrangement, and but for magnetic metals and some other magnets set the film's thinning and inner displacements and each slab's far face, which DFT holds as they are. r²SCAN+rVV10 in our DFT code (PAW, 480 eV, dipole correction) relaxed up to 6 Å on each side of the interface, and the same atoms of each slab alone, for up to three pairs of endings. The values are those of the pair with the highest work of separation less the cost of its two cuts, which is the potential's less what the bare slabs gain in DFT. That pair's bare substrate is then looked up in a table, made once beforehand, of the slabs that this library's calculations relaxed for the same cut of that face. The lowest in the same cell and on the same k-mesh is taken, unless one on another mesh, or in a smaller cell that tiles this one, is clearly lower. Any with more paired anions is passed over. The table's slab is run as it stands, in this cell and on this k-mesh, and here it's 0.18 J/m² lower than the search's own. So the work of separation, the substrate's bare levels and the dipole are that slab's. The bare film is the search's own, and may not be its lowest. The field that carries the joined cell's band edges to the interface is still fitted with the search's own slab. Band edges are those of the unstrained bulk crystals in HSE06, plus any spin–orbit shift, lined up by the atoms' potentials in each slab's middle, and followed to the interface along any field there. The spin–orbit shifts of LiAlGe are HSE06's own, on that build. They're how far the whole zone's edges move, against the mean potential, when the coupling is turned on. The spin–orbit shifts of Cu₂O are from r²SCAN in VASP.", "check_against_measurements": {"summary": "The valence offsets were compared with published measurements on 103 pairs, whatever face was measured, and the conduction offsets on 40, many of them derived from measured gaps. They were 0.91 and 0.93 eV off (root mean square). Half of the valence offsets were within 0.38 eV, but 19 missed by over 1 eV, and the worst by 3.9 eV. Sorted afterwards, those with a face that is said to be made neutral by a partly filled plane, or with a warning of a field, did no better than predicting no change, and those with a gap of over 6 eV were about 1.2 eV off. The work and the dipole are unchecked. About a fifth of the library was added after this comparison: most of its magnets, ordered alloys and semimetals, every crystal of over 24 atoms, and those with Pr, Nd or a noble gas.", "properties": {"valence offset": {"bar": "missed, with a mean error in a change of 0.92 eV, against a bar of 0.35 and 1.76 for predicting no change", "least_change_taken_as_resolved": "0.95 eV"}, "conduction offset": {"bar": "missed, with a mean error in a change of 0.70 eV, against a bar of 0.35 and 1.42 for predicting no change", "least_change_taken_as_resolved": "0.95 eV"}}}, "known_limit": "Our DFT code often warns that a k-mesh, which is shifted off Γ, lacks the crystal's symmetry. For 107 bulk crystals with that warning, the HSE06 gaps were within 0.1 eV of VASP's. Its effect on the slabs is untested.", "warnings": ["Nothing tests how far the two crystals would react in time, or whether this interface could be grown. Other faces, endings or oxygen contents can give very different values."], "caution": "Some of these results are doubtful; see the notes after them.", "substrate": {"formula": "Cu2O", "space_group": "Pn-3m", "lattice_lengths_A": [4.24, 4.24, 4.24], "face": "(110)", "cells_in_the_ending": 1, "outer_planes_before_relaxing": "Cu, Cu₂O₂ at 1.5 Å, Cu₂ at 3.0 Å (the cut goes through a plane of Cu₂, and leaves it partly filled, with Cu)", "on_the_relaxed_bare_face": "each element's outermost atom lies at a depth of 0.0 Å for Cu and 0.4 Å for O", "hse06_gap_eV": 1.95, "r2scan_rvv10_gap_without_spin_orbit_coupling_eV": 0.79, "spin_orbit_coupling_included": true, "bare_ionisation_energy_eV": 5.28, "bare_electron_affinity_eV": 3.33}, "film": {"formula": "LiAlGe", "space_group": "F-43m", "lattice_lengths_A": [5.951, 5.951, 5.951], "face": "(110)", "cells_in_the_ending": 1, "outer_planes_before_relaxing": "LiAlGe, LiAlGe at 2.1 Å", "on_the_relaxed_bare_face": "each element's outermost atom lies at a depth of 0.0 Å for Li, 0.2 Å for Ge and 0.8 Å for Al", "note": "The lattice lengths are the unstrained crystal's, and the bare levels the strained film's.", "hse06_gap_eV": 0.32, "r2scan_rvv10_gap_without_spin_orbit_coupling_eV": 0.25, "spin_orbit_coupling_included": true, "bare_ionisation_energy_eV": 3.92, "bare_electron_affinity_eV": 3.6}, "fit": "1 cell of LiAlGe(110) on 1 of Cu₂O(110), with [1-10] along [001], in 25.4 Å² and 81 atoms; the film is strained by +0.8% and +0.8% in the plane and −0.1% along its normal", "values": {"valence_offset_eV": 0.98, "conduction_offset_eV": -0.65, "work_of_separation_J_per_m2": 1.67, "shortest_distance_across_A": 1.82, "interface_dipole_eV": -0.38, "alignment": "straddling (type I), with the lower conduction edge in LiAlGe and the higher valence edge in LiAlGe"}, "standard_errors": {}, "definitions": {"valence_offset_eV": "The film's valence edge less the substrate's.", "conduction_offset_eV": "The film's conduction edge less the substrate's.", "work_of_separation_J_per_m2": "The energy to part the interface into two relaxed slabs, with the film still strained.", "shortest_distance_across_A": "The shortest distance between an atom of the substrate and one of the film.", "interface_dipole_eV": "How far joining raises the film's levels against the substrate's, from where a common vacuum level puts them."}, "search": ["the learned potential PET-MAD, with D3's dispersion, relaxed 32 placings, and has a work of separation of 1.99 J/m² for this one, against its own bare slabs", "Cu₂O ends, before relaxing and in one cell of its face, in Cu, Cu₂O₂ at 1.5 Å, Cu₂ at 3.0 Å (the cut goes through a plane of Cu₂, and leaves it partly filled, with Cu)", "LiAlGe ends, before relaxing and in one cell of its face, in LiAlGe, LiAlGe at 2.1 Å"], "other_endings": [], "bonding": "shortest distance across 1.82 Å (Li–O, the film's atom first); contacts within 1.17 times their covalent radii and 0.7 Å of both atoms' shortest: Li–O 3.9 per nm² at 1.82 Å, Ge–Cu 3.9 per nm² at 2.29 Å, Al–Cu 3.9 per nm² at 2.51 Å", "structure": {"cell_A": [[4.24, 0.0, 0.0], [0.0, 5.996, 0.0], [0.0, 0.0, 60.48]], "symbols": "Cu Cu Cu O O Cu Cu Cu Cu O O Cu Cu Cu Cu O O Cu Cu Cu Cu O O Cu Cu Cu Cu O O Cu Cu Cu Cu O O Cu Cu Cu Cu O O Cu Cu Cu Cu O O Cu Li Al Ge Li Al Ge Li Al Ge Li Al Ge Li Al Ge Li Al Ge Li Al Ge Li Al Ge Li Al Ge Li Al Ge Li Al Ge", "substrate_atoms": 48, "positions_from_the_learned_potential_A": [[1.82, 3.0, 7.37], [3.36, 4.6, 8.18], [3.36, 1.41, 8.18], [0.05, 3.0, 8.02], [2.24, 0.0, 8.05], [1.14, 0.0, 9.5], [0.92, 3.0, 9.68], [3.24, 1.52, 11.04], [3.24, 4.49, 11.03], [0.05, 0.01, 11.0], [2.15, 3.0, 11.06], [1.06, 3.0, 12.52], [1.06, 0.0, 12.52], [3.18, 4.5, 14.02], [3.18, 1.5, 14.02], [0.0, 3.0, 14.02], [2.12, 0.0, 14.02], [1.06, 0.0, 15.52], [1.06, 3.0, 15.52], [3.18, 1.5, 17.02], [3.18, 4.5, 17.02], [0.0, 0.0, 17.02], [2.12, 3.0, 17.02], [1.06, 3.0, 18.52], [1.06, 0.0, 18.52], [3.18, 4.5, 20.01], [3.18, 1.5, 20.01], [0.0, 3.0, 20.01], [2.12, 0.0, 20.01], [1.06, 0.0, 21.51], [1.06, 3.0, 21.51], [3.18, 1.5, 23.01], [3.18, 4.5, 23.01], [0.0, 0.0, 23.01], [2.12, 3.0, 23.01], [1.06, 3.0, 24.51], [1.06, 0.0, 24.51], [3.2, 4.5, 25.96], [3.21, 1.5, 25.96], [0.02, 3.0, 26.02], [2.15, 0.01, 25.97], [0.94, 0.0, 27.35], [0.95, 3.0, 27.6], [2.92, 1.51, 28.87], [2.93, 4.5, 28.85], [4.0, 0.0, 28.74], [1.9, 3.02, 29.16], [1.09, 0.03, 30.07], [0.22, 2.13, 53.11], [0.22, 5.37, 52.34], [2.34, 0.53, 52.89], [2.34, 4.94, 50.66], [2.34, 1.92, 50.76], [0.22, 3.43, 50.72], [0.22, 1.98, 48.6], [0.22, 4.99, 48.61], [2.34, 0.49, 48.58], [2.34, 4.98, 46.5], [2.34, 1.98, 46.5], [0.22, 3.48, 46.5], [0.22, 1.98, 44.4], [0.22, 4.98, 44.4], [2.34, 0.48, 44.4], [2.34, 4.98, 42.3], [2.34, 1.98, 42.3], [0.22, 3.48, 42.3], [0.22, 1.98, 40.19], [0.22, 4.98, 40.19], [2.34, 0.48, 40.19], [2.34, 4.98, 38.09], [2.34, 1.98, 38.09], [0.22, 3.48, 38.09], [0.22, 1.97, 36.0], [0.23, 4.97, 35.98], [2.34, 0.48, 36.01], [2.34, 4.9, 34.0], [2.31, 1.96, 33.89], [0.21, 3.4, 33.87], [1.42, 2.81, 30.89], [0.26, 5.31, 32.27], [2.42, 0.5, 31.87]], "relaxed_positions_A": [[1.82, 3.0, 7.37], [3.36, 4.6, 8.18], [3.36, 1.41, 8.18], [0.05, 3.0, 8.02], [2.24, 0.0, 8.05], [1.14, 0.0, 9.5], [0.92, 3.0, 9.68], [3.24, 1.52, 11.04], [3.24, 4.49, 11.03], [0.05, 0.01, 11.0], [2.15, 3.0, 11.06], [1.06, 3.0, 12.52], [1.06, 0.0, 12.52], [3.18, 4.5, 14.02], [3.18, 1.5, 14.02], [0.0, 3.0, 14.02], [2.12, 0.0, 14.02], [1.06, 0.0, 15.52], [1.06, 3.0, 15.52], [3.18, 1.5, 17.02], [3.18, 4.5, 17.02], [0.0, 0.0, 17.02], [2.12, 3.0, 17.02], [1.06, 3.0, 18.52], [1.06, 0.0, 18.52], [3.18, 4.5, 20.01], [3.18, 1.5, 20.01], [0.0, 3.0, 20.01], [2.12, 0.0, 20.01], [1.06, 0.0, 21.51], [1.06, 3.0, 21.51], [3.18, 1.5, 23.01], [3.18, 4.5, 23.01], [0.0, 0.0, 23.01], [2.12, 3.0, 23.01], [1.06, 3.0, 24.51], [1.06, 0.0, 24.51], [3.21, 4.49, 25.97], [3.21, 1.51, 25.98], [0.04, 3.0, 26.03], [2.16, 0.0, 25.96], [0.96, 0.0, 27.35], [0.97, 3.02, 27.62], [2.93, 1.51, 28.86], [2.95, 4.5, 28.86], [4.01, 0.0, 28.74], [1.91, 3.03, 29.19], [1.12, 0.06, 30.06], [0.19, 2.11, 53.17], [0.19, 5.35, 52.39], [2.31, 0.51, 52.95], [2.31, 4.92, 50.71], [2.31, 1.9, 50.81], [0.19, 3.41, 50.78], [0.19, 1.96, 48.65], [0.19, 4.97, 48.66], [2.32, 0.47, 48.64], [2.31, 4.96, 46.56], [2.31, 1.96, 46.56], [0.19, 3.46, 46.56], [0.19, 1.96, 44.45], [0.19, 4.96, 44.45], [2.31, 0.46, 44.45], [2.31, 4.96, 42.35], [2.31, 1.96, 42.35], [0.19, 3.46, 42.35], [0.19, 1.96, 40.25], [0.19, 4.96, 40.25], [2.31, 0.46, 40.25], [2.31, 4.96, 38.15], [2.31, 1.96, 38.15], [0.19, 3.46, 38.15], [0.19, 1.97, 36.03], [0.2, 4.96, 36.03], [2.32, 0.46, 36.06], [2.31, 4.89, 34.03], [2.26, 1.95, 33.95], [0.17, 3.38, 33.87], [1.44, 2.81, 30.93], [0.26, 5.31, 32.3], [2.41, 0.51, 31.9]], "largest_force_eV_per_A": 0.013}, "notes_on_the_results": {"warnings": ["Cu₂O's bare levels, and so the dipole, are those of its partly filled plane, and may be far from a real surface's. So may the line-up, where the crystals hardly bond.", "The joined cell has rearranged, moving an atom of Li in LiAlGe by 1.8 Å, and another search could end elsewhere.", "Alone, the slab of Cu₂O has rearranged, moving an atom of Cu by 1.8 Å. Its bare levels are that slab's, and the work is measured against it.", "The method joins the film to the table's slab again only where under 0.5 J/m² of work is left, so this joined cell is the search's own, and may not be the lowest. A lower one would have a higher work, and could have another line-up and dipole.", "The comparison with measurements had each search's own bare slabs and joined cell, so it doesn't test a work that is found this way.", "The comparison with measurements had no search of the whole zone, and took every spin–orbit shift from r²SCAN, so it doesn't test how the edges of LiAlGe are found here."]}, "run_times": ["structure search with the learned potential PET-MAD and D3 (81 atoms): 170 s on 16 vCPUs (AMD EPYC).", "r²SCAN+rVV10 potentials and edges of a bulk crystal in our DFT code, 2 runs (3 to 6 atoms): 5 to 6 s each on 16 vCPUs (AMD EPYC).", "HSE06 band edges of a bulk crystal in our DFT code, 2 runs (3 to 6 atoms): 5 to 9 s each on 16 vCPUs (AMD EPYC).", "r²SCAN+rVV10 relaxation of a slab in our DFT code, 3 runs (33 to 81 atoms): 43 to 451 s each on 16 vCPUs (AMD EPYC, Intel Xeon).", "r²SCAN+rVV10 single point of a slab in our DFT code, 3 runs (33 to 81 atoms): 19 to 134 s each on 16 vCPUs (AMD EPYC, Intel Xeon).", "r²SCAN+rVV10 single point of the table's slab in our DFT code (48 atoms): 32 s on 16 vCPUs (AMD EPYC).", "HSE06 band edges of Cu₂O, at listed points and over the zone, in our DFT code (6 atoms): 9 s on 16 vCPUs (AMD EPYC).", "HSE06 band edges of LiAlGe, at listed points and over the zone, in our DFT code (3 atoms): 9 s on 16 vCPUs (Intel Xeon).", "HSE06 band edges of LiAlGe over the zone, without and with spin–orbit coupling, each started from r²SCAN, in our DFT code (3 atoms): 64 s on 16 vCPUs (Intel Xeon)."]}